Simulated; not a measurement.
{"series": "Reactions with CH3SH in the gas: protolysis, by its H–CH3S, at a precursor's Br", "what_changes": "the precursor, which may be a fragment of one or the product of its earlier exchanges, and may never have been made", "about": "These values are gathered from the members' own records, and the series may have further members that aren't given here. A pair of members is compared in the methods that have both. The methods disagree on it if two put it in opposite orders, each by more than any stated margin, and it's otherwise too close to tell if one is within that margin. Signs are counted likewise. A percentage is null where the mean size is within the margin. Agreement between methods doesn't show that they're right.", "quantities": [{"quantity": "the reaction's enthalpy at 298 K, in kJ/mol", "methods_and_checks": ["Single points in def2-TZVPD in PySCF, on ωB97X-D3(BJ) structures (or in a few cases ωB97X-V's) that the learned potential OrbMol-v2 proposed, with harmonic thermal terms. Each is one reaction of free molecules in the gas, which was listed by rule, and the pair may react faster in another way. Against measurements on small molecules, ωB97M-V missed three of our five marks. Its reaction enthalpies are off by 7 kJ/mol on average (8%) in 27 cases with no transition metal, which passed, and by 20 (24%) in 14 with one, which missed. Its 16 rates of abstraction are off threefold on average, which passed. Its 12 other rates are off twentyfold, and their changes between like cases by 106%, which missed. The worst are its only two of transition metals: Ti(NMe2)4 with NH3 is ten million times too slow, for no known reason, and Fe(CO)4 with H2, which changes spin, 20,000 times too fast. Its 20 activation energies are off by 7 kJ/mol (42%), which missed. In that order CCSD(T), which lacks that Ti case, is off by 6%, 16%, elevenfold, eightfold and 21%. Four more cases have no calculated rate. Nearly all the rates are of silanes and germanes, and none is of Mo, W, Ru, Rh or Ir, nor of an exchange between centres, a silylation, an addition to an oxo or a transfer of O."], "members": [{"member": "BBr3 + CH3SH → BBr2SCH3 + HBr", "ωB97M-V": -20.3, "PW6B95-D3(BJ)": -21.5, "PBE0-D3(BJ)": -22.8, "r²SCAN-D4": -22.9}, {"member": "MoO2Br2 + CH3SH → MoO2(CH3S)Br + HBr", "ωB97M-V": 24.2, "PW6B95-D3(BJ)": 22.5, "PBE0-D3(BJ)": 20.1, "r²SCAN-D4": 20.7}, {"member": "ScBr3 + CH3SH → Sc(CH3S)Br2 + HBr", "ωB97M-V": 73.7, "PW6B95-D3(BJ)": 72.5, "PBE0-D3(BJ)": 71.5, "r²SCAN-D4": 71.2}, {"member": "SiBr4 + CH3SH → SiBr3SCH3 + HBr", "note": "Its own record has doubts.", "ωB97M-V": 14.5, "PW6B95-D3(BJ)": 13.7, "PBE0-D3(BJ)": 11.3, "r²SCAN-D4": 12.7}, {"member": "TaBr5 + CH3SH → Ta(CH3S)Br4 + HBr", "ωB97M-V": 16.5, "PW6B95-D3(BJ)": 15.8, "PBE0-D3(BJ)": 14.2, "r²SCAN-D4": 15.3}, {"member": "TiBr4 + CH3SH → Ti(CH3S)Br3 + HBr", "ωB97M-V": 42.6, "PW6B95-D3(BJ)": 42.4, "PBE0-D3(BJ)": 41.8, "r²SCAN-D4": 44.3}, {"member": "WBr5 + CH3SH → W(CH3S)Br4 + HBr", "note": "Its own record has doubts.", "ωB97M-V": -22.9, "PW6B95-D3(BJ)": -25.2, "PBE0-D3(BJ)": -28.0, "r²SCAN-D4": -29.4}], "agreement": {"margin": 4.0, "all methods": {"on_each_member's_sign": {"agree": 7, "disagree": 0}, "on_each_pair's_order": {"agree": 19, "disagree": 0, "too_close_to_tell": 2}}, "PW6B95-D3(BJ) against ωB97M-V": {"on_each_member's_sign": {"agree": 7, "disagree": 0}, "on_each_pair's_order": {"agree": 19, "disagree": 0, "too_close_to_tell": 2}, "mean_difference": -1.16, "mean_absolute_difference_as_percent_of_the_mean_size": 3.8, "mean_absolute_difference_in_changes_between_members_as_percent_of_their_mean_size": 2.0}, "PBE0-D3(BJ) against ωB97M-V": {"on_each_member's_sign": {"agree": 7, "disagree": 0}, "on_each_pair's_order": {"agree": 19, "disagree": 0, "too_close_to_tell": 2}, "mean_difference": -2.89, "mean_absolute_difference_as_percent_of_the_mean_size": 9.4, "mean_absolute_difference_in_changes_between_members_as_percent_of_their_mean_size": 4.1}, "r²SCAN-D4 against ωB97M-V": {"on_each_member's_sign": {"agree": 7, "disagree": 0}, "on_each_pair's_order": {"agree": 19, "disagree": 0, "too_close_to_tell": 2}, "mean_difference": -2.34, "mean_absolute_difference_as_percent_of_the_mean_size": 9.2, "mean_absolute_difference_in_changes_between_members_as_percent_of_their_mean_size": 7.1}}}, {"quantity": "the enthalpy of the fastest path's highest saddle over the free reactants at 298 K, in kJ/mol", "methods_and_checks": ["Single points in def2-TZVPD in PySCF, on ωB97X-D3(BJ) structures (or in a few cases ωB97X-V's) that the learned potential OrbMol-v2 proposed, with harmonic thermal terms. Each is one reaction of free molecules in the gas, which was listed by rule, and the pair may react faster in another way. Against measurements on small molecules, ωB97M-V missed three of our five marks. Its reaction enthalpies are off by 7 kJ/mol on average (8%) in 27 cases with no transition metal, which passed, and by 20 (24%) in 14 with one, which missed. Its 16 rates of abstraction are off threefold on average, which passed. Its 12 other rates are off twentyfold, and their changes between like cases by 106%, which missed. The worst are its only two of transition metals: Ti(NMe2)4 with NH3 is ten million times too slow, for no known reason, and Fe(CO)4 with H2, which changes spin, 20,000 times too fast. Its 20 activation energies are off by 7 kJ/mol (42%), which missed. In that order CCSD(T), which lacks that Ti case, is off by 6%, 16%, elevenfold, eightfold and 21%. Four more cases have no calculated rate. Nearly all the rates are of silanes and germanes, and none is of Mo, W, Ru, Rh or Ir, nor of an exchange between centres, a silylation, an addition to an oxo or a transfer of O."], "members": [{"member": "BBr3 + CH3SH → BBr2SCH3 + HBr", "ωB97M-V": 47.2, "PW6B95-D3(BJ)": 39.4, "PBE0-D3(BJ)": 23.3, "r²SCAN-D4": 23.2}, {"member": "MoO2Br2 + CH3SH → MoO2(CH3S)Br + HBr", "ωB97M-V": 61.3, "PW6B95-D3(BJ)": 55.3, "PBE0-D3(BJ)": 43.9, "r²SCAN-D4": 44.6}, {"member": "SiBr4 + CH3SH → SiBr3SCH3 + HBr", "note": "Its own record has doubts.", "ωB97M-V": 112.6, "PW6B95-D3(BJ)": 101.0, "PBE0-D3(BJ)": 89.2, "r²SCAN-D4": 92.1}, {"member": "TaBr5 + CH3SH → Ta(CH3S)Br4 + HBr", "ωB97M-V": 20.1, "PW6B95-D3(BJ)": 11.0, "PBE0-D3(BJ)": 5.5, "r²SCAN-D4": 9.3}, {"member": "TiBr4 + CH3SH → Ti(CH3S)Br3 + HBr", "ωB97M-V": 78.7, "PW6B95-D3(BJ)": 67.9, "PBE0-D3(BJ)": 57.9, "r²SCAN-D4": 60.4}], "agreement": {"margin": 4.0, "all methods": {"on_each_member's_sign": {"agree": 5, "disagree": 0}, "on_each_pair's_order": {"agree": 10, "disagree": 0}}, "PW6B95-D3(BJ) against ωB97M-V": {"on_each_member's_sign": {"agree": 5, "disagree": 0}, "on_each_pair's_order": {"agree": 10, "disagree": 0}, "mean_difference": -9.06, "mean_absolute_difference_as_percent_of_the_mean_size": 14.2, "mean_absolute_difference_in_changes_between_members_as_percent_of_their_mean_size": 6.6}, "PBE0-D3(BJ) against ωB97M-V": {"on_each_member's_sign": {"agree": 5, "disagree": 0}, "on_each_pair's_order": {"agree": 10, "disagree": 0}, "mean_difference": -20.0, "mean_absolute_difference_as_percent_of_the_mean_size": 31.3, "mean_absolute_difference_in_changes_between_members_as_percent_of_their_mean_size": 11.4}, "r²SCAN-D4 against ωB97M-V": {"on_each_member's_sign": {"agree": 5, "disagree": 0}, "on_each_pair's_order": {"agree": 10, "disagree": 0}, "mean_difference": -18.1, "mean_absolute_difference_as_percent_of_the_mean_size": 28.2, "mean_absolute_difference_in_changes_between_members_as_percent_of_their_mean_size": 13.9}}}]}